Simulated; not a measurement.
{"title": "Ordered monolayers of R–Si(OH)₃ (R = butyl) on Si(111), with one OH on each top Si atom", "method": "Plane-wave PAW DFT in VASP 6.6.1, at 0 K with no vibrations. rev-vdW-DF2 relaxed the structures, and r²SCAN+rVV10, optB88-vdW and BEEF-vdW are single points on those. The three vdW-DFs use VASP's recommended PAW datasets at 500 eV, and r²SCAN+rVV10 harder ones at 600 eV. The single points have real-space projectors, a dipole correction and on a metal a finer mesh of k-points than the relaxations. Smearing is Gaussian, of 0.15 eV on a metal and otherwise 0.03, and energies are extrapolated to none. At each density, rigid molecules with extended chains were packed from random starts, the learned potential PET-MAD-S with D3 relaxed and varied the best of those, and DFT relaxed the lowest few. The free molecule is the lowest of up to four conformers, with its chain extended. Where a layer seemed to lie too high it had a further start, which was built from a like layer with another tail or on a like face, or came from a longer search on the potential.", "known_errors": "This kind of calculation missed our marks against measured monolayers, each of which was compared at its measured density, or else at the one with the lowest energy per molecule. For 33 layers the change of work function was off by 0.5 to 0.6 eV (69 to 87%, by the functional), mostly too negative, which is about as poor as guessing one value. Only 8 of those were measured from a clean face, and there rev-vdW-DF2 was off by 0.4 eV (56%). The tilts of 22 were off by 23° (109%), mostly too large. The thicknesses of 13 were off by 18%, and the densities of 18 by 19%, both mostly too small. The energies are unchecked. A second, harder search of 55 random layers found a packing over 0.1 eV lower for 3 of them, by up to 0.3 eV (16%). It moved their changes of work function, which depend strongly on the packing, by about 0.14 eV (12%) on average, and by up to 1.6 eV. Finer k-points moved 16 layers' energies by at most 0.02 eV (0.3% on average). The layer is a perfect crystal with at most three molecules in its cell, on a flat face. So small a cell can space the heads unevenly, which overstates a layer's crowding. A real layer has disordered chains, domains and pinholes, and may rebuild the face, as thiolates do on Cu, Ag and Au by binding adatoms. The search started from the stated form of the head, with acidic protons free to move, so another form may be lower. No barrier to forming the layer, or to its falling apart, was calculated. The energies leave out the entropy that a gas loses on binding, and any solvent, so they don't by themselves say which density forms. Its silanols aren't condensed with each other, as a real silane layer's partly are.", "face": {"name": "Si(111), with one OH on each top Si atom", "made": "The slab was cut from the bulk crystal, with 3 bilayers and an H-capped back. The lowest bilayer and its H are held. The best arrangements from annealing with the learned potential PET-MAD-S were at most 0.01 eV lower in DFT. It keeps the lattice constants of r²SCAN+rVV10, and was relaxed again in each layer's own cell.", "caveat": "The full, ordered layer is an idealised ending."}, "molecule": {"formula": "C₄H₁₂O₃Si", "smiles": "O[Si](O)(O)CCCC", "R": "butyl"}, "equation": "O–H* + R–Si(OH)₃ → O–Si(OH)₂R* + H₂O", "notation": "* marks what is on the face, and a negative energy is downhill from the clean face and the gas. A tilt is from the face's normal, and the thickness runs from the clean face's highest atom to each molecule's highest, both other than H, and is averaged over the cell's molecules. The change of work function is that of the vacuum level over the face, against that under the slab. It leaves out band bending.", "layers": [{"molecules_per_nm²": 3.91, "area_per_molecule_Å²": 25.6, "molecules_in_the_cell": 2, "k_points": "2×3", "energy_of_the_equation_per_molecule_eV": {"rev-vdW-DF2": -1.18, "r²SCAN+rVV10": -1.16, "optB88-vdW": -1.37, "BEEF-vdW": -0.78}, "energy_per_area_in_rev-vdW-DF2_eV_per_nm²": -4.6, "change_of_work_function_eV": {"rev-vdW-DF2": 0.36, "r²SCAN+rVV10": 0.4, "optB88-vdW": 0.36, "BEEF-vdW": 0.34}, "tilt_of_each_tail_degrees": [29, 12], "thickness_Å": 6.4, "gauche_bonds_within_the_cell's_tails": 0, "each_molecule's_bonds_to_the_face_Å": ["Si–O 1.65", "Si–O 1.66"], "packings_relaxed_with_the_potential": 80, "DFT's_other_packings_above_it_eV_per_molecule": [0.03, 0.26]}, {"molecules_per_nm²": 3.13, "area_per_molecule_Å²": 32.0, "molecules_in_the_cell": 2, "k_points": "2×3", "energy_of_the_equation_per_molecule_eV": {"rev-vdW-DF2": -1.33, "r²SCAN+rVV10": -1.32, "optB88-vdW": -1.52, "BEEF-vdW": -0.94}, "energy_per_area_in_rev-vdW-DF2_eV_per_nm²": -4.2, "change_of_work_function_eV": {"rev-vdW-DF2": 0.27, "r²SCAN+rVV10": 0.3, "optB88-vdW": 0.26, "BEEF-vdW": 0.23}, "tilt_of_each_tail_degrees": [54, 45], "thickness_Å": 5.2, "gauche_bonds_within_the_cell's_tails": 0, "each_molecule's_bonds_to_the_face_Å": ["Si–O 1.65", "Si–O 1.64"], "packings_relaxed_with_the_potential": 80, "DFT's_other_packings_above_it_eV_per_molecule": [0.09, 0.12, 0.16]}], "between_the_densities": {"molecules_per_nm²_with_the_lowest_energy_per_molecule": {"rev-vdW-DF2": 3.13, "r²SCAN+rVV10": 3.13, "optB88-vdW": 3.13, "BEEF-vdW": 3.13}, "one_density_is_within_0.05_eV_of_the_lowest_in_every_method": true, "energy_of_each_added_molecule_eV": {"from 3.13 to 3.91 per nm²": {"rev-vdW-DF2": -0.6, "r²SCAN+rVV10": -0.6, "optB88-vdW": -0.7, "BEEF-vdW": -0.1}}, "note": "An added molecule's energy is a small difference between two layers, which magnifies their errors several times."}, "structure_of_one_layer": {"molecules_per_nm²": 3.91, "cell_Å": [[-3.844, 6.657, 0.0], [-5.766, -3.329, 0.0], [0.0, 0.0, 36.0]], "atoms_Å": ["Si -5.77 1.11 2.50 held", "H -5.77 1.11 1.00 held", "Si -1.92 3.33 3.28 held", "Si -3.83 -0.00 5.63", "Si -5.76 -1.10 6.40", "Si -5.73 5.57 8.81", "Si -7.67 4.46 9.52", "O -7.63 4.54 11.20", "H -4.51 -2.65 11.68", "Si -3.84 -2.22 2.50 held", "H -3.84 -2.22 1.00 held", "Si 0.00 0.00 3.28 held", "Si -5.78 3.33 5.64", "Si -7.69 2.21 6.46", "Si -3.88 2.21 8.77", "Si -5.76 1.10 9.65", "O -5.77 1.09 11.31", "Si -1.92 1.11 2.50 held", "H -1.92 1.11 1.00 held", "Si -3.84 0.00 3.28 held", "Si -5.76 -3.33 5.64", "Si -1.91 -1.11 6.44", "Si -7.68 2.20 8.84", "Si -3.84 4.39 9.62", "O -3.85 4.19 11.29", "Si -3.84 4.44 2.50 held", "H -3.84 4.44 1.00 held", "Si -5.77 3.33 3.28 held", "Si -7.69 0.00 5.63", "Si -3.85 2.22 6.41", "Si -5.75 -1.08 8.75", "Si -1.92 1.17 9.51", "O -1.82 1.37 11.17", "H -2.64 1.31 11.77", "Si -5.33 0.99 12.89", "O -3.65 0.93 12.91", "O -5.86 2.30 13.71", "C -5.98 -0.50 13.79", "C -5.85 -0.45 15.32", "C -4.41 -0.43 15.83", "C -4.32 -0.55 17.35", "H -3.25 0.10 13.23", "H -5.89 3.24 13.40", "H -7.03 -0.64 13.49", "H -5.45 -1.39 13.42", "H -6.38 0.44 15.72", "H -6.37 -1.33 15.74", "H -3.91 0.50 15.51", "H -3.85 -1.26 15.36", "H -3.28 -0.50 17.70", "H -4.88 0.27 17.84", "H -4.75 -1.50 17.70", "Si -4.21 5.08 12.64", "O -3.83 6.66 12.30", "O -5.84 4.99 12.93", "C -3.33 4.56 14.17", "C -4.03 5.13 15.43", "C -3.22 4.92 16.71", "C -3.97 5.40 17.96", "H -4.57 7.24 11.90", "H -6.49 4.84 12.16", "H -3.28 3.46 14.24", "H -2.29 4.94 14.13", "H -4.22 6.21 15.30", "H -5.02 4.66 15.54", "H -2.26 5.46 16.62", "H -2.97 3.85 16.81", "H -3.36 5.28 18.86", "H -4.25 6.46 17.87", "H -4.90 4.82 18.10"]}, "run_times": ["rev-vdW-DF2 relaxation of a molecule in VASP, with the learned potential PET-MAD-S choosing the steps, 2 runs (20 atoms): 282 to 337 s each on 32 vCPUs (AMD EPYC).", "single points of a molecule in VASP, in rev-vdW-DF2, optB88-vdW, BEEF-vdW (20 atoms): 287 s on 32 vCPUs (AMD EPYC).", "single points of a molecule in VASP, in r²SCAN+rVV10 (20 atoms): 212 s on 32 vCPUs (Intel Xeon).", "rev-vdW-DF2 relaxation of a molecule in VASP, with the learned potential PET-MAD-S choosing the steps (3 atoms): 206 s on 8 vCPUs (AMD EPYC).", "single points of a molecule in VASP, in rev-vdW-DF2, optB88-vdW, BEEF-vdW (3 atoms): 410 s on 8 vCPUs (AMD EPYC).", "single points of a molecule in VASP, in r²SCAN+rVV10 (3 atoms): 295 s on 8 vCPUs (AMD EPYC).", "search over packings with the learned potential PET-MAD-S and D3, 2 runs (70 to 79 atoms): 369 to 618 s each on 32 vCPUs (AMD EPYC).", "rev-vdW-DF2 relaxation in VASP, with the learned potential PET-MAD-S choosing the steps, 7 runs (70 to 79 atoms): 217 to 393 s each on 32 vCPUs (AMD EPYC, Intel Xeon).", "rev-vdW-DF2 relaxation in VASP, with the learned potential PET-MAD-S choosing the steps, 5 runs (36 to 45 atoms): 232 to 842 s each on 16 vCPUs (AMD EPYC).", "single points in VASP, in rev-vdW-DF2, optB88-vdW, BEEF-vdW, 2 runs (70 to 79 atoms): 198 to 388 s each on 32 vCPUs (AMD EPYC).", "single points in VASP, in r²SCAN+rVV10, 4 runs (36 to 79 atoms): 203 to 322 s each on 32 vCPUs (AMD EPYC).", "single points in VASP, in rev-vdW-DF2, with spin, 2 runs (70 to 79 atoms): 150 to 277 s each on 32 vCPUs (Intel Xeon).", "single points in VASP, in rev-vdW-DF2, optB88-vdW, BEEF-vdW, 2 runs (36 to 45 atoms): 299 to 451 s each on 16 vCPUs (AMD EPYC)."]}